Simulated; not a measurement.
{"formula": "Sr2BiCmO6", "space_group": "P2_1/c", "property": "Bader charges", "method": {"name": "r²SCAN, with Bader's analysis of the density", "program": "our DFT code", "known_error": "In our tests on over 100 crystals, our DFT code's and VASP's mean charges of an element differed by 0.01 e in the median, and by about 0.3 e at most, in perchlorates, where our DFT code's match a calculation with all the electrons."}, "notes": ["A Bader charge is not an oxidation state: in a salt it's usually smaller, and in an alloy it also counts how the atoms share the space.", "Our own script averages the atoms' charges, and gives any maximum of the density on a bond between two like atoms of a non-metal or metalloid to those atoms.", "The values leave out spin–orbit coupling.", "The remaining notes are on the crystal's structure and ground state.", "Nearly all the compounds of Cm from which the hull is built are copies of like elements' compounds, so a missing competing phase is likelier than usual.", "The ground state's band edges weren't searched for again with spin–orbit coupling, so its gap with that may be too wide. The ground state's two gaps alone don't show whether spin–orbit coupling has inverted the bands.", "The gap in r²SCAN is typically 20 to 30% too narrow, by our tests.", "With spin–orbit coupling a gap in r²SCAN is usually too narrow, unless the bands are inverted, so it needn't be nearer the real one than the gap without.", "r²SCAN can choose the wrong magnetic order, or give one to a crystal that really has none."], "structure": {"cell": {"a": 5.948, "b": 6.106, "c": 10.353, "beta": 124.84}, "sites": [["Sr", "4e", 0.2374, 0.0472, 0.7503], ["Bi", "2a", 0, 0, 0], ["Cm", "2d", 0.5, 0, 0.5], ["O", "4e", 0.1339, 0.2154, 0.4442], ["O", "4e", 0.2346, 0.6942, 0.449], ["O", "4e", 0.338, 0.0388, 0.2378]], "relaxed_in": "r²SCAN", "starting_structure": "a guess, made by putting other elements into another crystal's structure, with its cell estimated from like compounds, by learned potentials and a fit to DFT's volumes"}, "values": {"mean_charges_e": {"Sr": 1.62, "Bi": 2.54, "Cm": 2.1, "O": -1.31}, "mean_basin_volumes_Å3": {"Sr": 17.1, "Bi": 12.7, "Cm": 16.8, "O": 15.1}}, "ground_state": {"method": "r²SCAN", "program": "our DFT code", "energy_above_hull_meV_per_atom": 0, "magnetic_order": "antiferromagnetic"}, "run_times": {"this_property": ["Our DFT code, r²SCAN single point with Bader charges (40 atoms, 63 k-points, spin-polarised): 3.4 min on 16 vCPUs (Intel Xeon)."]}}